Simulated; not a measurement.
{"series": "Wet etching by HF₂⁻ with NH₄⁺, with 3 further water molecules: Si–SiH₃, with H or SiH₃ on the centre", "what_changes": "the number of SiH₃ groups on the centre", "about": "These values are gathered from the members' own records, and the series may have further members that aren't given here. A pair of members is compared in the methods that have both. The methods disagree on it if two put it in opposite orders, each by more than any stated margin, and it's otherwise too close to tell if one is within that margin. Signs are counted likewise. A percentage is null where the mean size is within the margin. Agreement between methods doesn't show that they're right.", "quantities": [{"quantity": "the free-energy barrier at 25 °C, in kJ/mol, as the largest rise from the separate reactants, their complex or an intermediate", "methods_and_checks": ["Each cluster is a free molecule, whose name gives the bond that breaks after a dash, or as atoms 1 and 2 of its SMILES, and one step's rate isn't a film's etch rate. The functionals' values are def2-TZVPD single points by PySCF 2.15.1, in SMD water unless another continuum is named, on B3LYP-D4's structures, which a learned potential proposed, and with B3LYP-D4's vibrations. Any CCSD(T) is Psi4 1.11's DLPNO, with MP2's correction to the basis limit and ωB97M-V's solvation. The separate reactants are the cluster alone, and the etchant with its waters, each at 1 mol/L but for water, which is pure. Every method's barrier is along the path whose top is the lowest found by ωB97M-V, though it may start from a minimum beside that path, and every method's highest free energy is on that same path, which needn't be the lowest by the other methods. These calculations missed their check against measurements. ωB97M-V's barriers are 13 kJ/mol (17%) off on average for molecules in water, and order 49 of 53 clearly different pairs rightly, but its differences are about as far off as the measured ones are large. Against films' etch rates it's 27 kJ/mol (30%) off for Si, Ge and their compounds, and 44 (54%) too low for metals' oxides. It orders only 24 of 35 clear pairs of films rightly, and wrongly makes nitride faster than silica in dilute HF, and Ge slower than Si in H₂O₂.", "The etchant's parts start together, and the cost of bringing them together from a dilute bath is left out."], "members": [{"member": "SiH₃–SiH₃", "note": "Associative. Its zero leaves out the coming together of HF₂⁻ and NH₄⁺ from a dilute bath, whose free energy is +11 kJ/mol by ωB97M-V at 1 mol/L, from three waters round each.", "ωB97M-V": 103.0, "PBE0-D3(BJ)": 104.6, "r²SCAN-D4": 104.6, "LC-ωPBE-D3(BJ)": 114.7, "CCSD(T)": 109.3, "ωB97M-V in C-PCM": 107.9}, {"member": "SiH₂(SiH₃)–SiH₃", "note": "Associative. Its zero leaves out the coming together of HF₂⁻ and NH₄⁺ from a dilute bath, whose free energy is +11 kJ/mol by ωB97M-V at 1 mol/L, from three waters round each.", "ωB97M-V": 101.5, "PBE0-D3(BJ)": 104.9, "r²SCAN-D4": 106.5, "LC-ωPBE-D3(BJ)": 114.4, "CCSD(T)": 108.9, "ωB97M-V in C-PCM": 105.1}, {"member": "SiH(SiH₃)₂–SiH₃", "note": "Associative. Its zero leaves out the coming together of HF₂⁻ and NH₄⁺ from a dilute bath, whose free energy is +11 kJ/mol by ωB97M-V at 1 mol/L, from three waters round each.", "ωB97M-V": 122.9, "PBE0-D3(BJ)": 127.6, "r²SCAN-D4": 120.6, "LC-ωPBE-D3(BJ)": 134.2, "ωB97M-V in C-PCM": 131.5}, {"member": "Si(SiH₃)₃–SiH₃", "note": "Direct. Its zero leaves out the coming together of HF₂⁻ and NH₄⁺ from a dilute bath, whose free energy is +11 kJ/mol by ωB97M-V at 1 mol/L, from three waters round each.", "ωB97M-V": 135.7, "PBE0-D3(BJ)": 145.7, "r²SCAN-D4": 143.4, "LC-ωPBE-D3(BJ)": 153.3, "ωB97M-V in C-PCM": 143.4}], "agreement": {"margin": 4.0, "all methods": {"on_each_member's_sign": {"agree": 4, "disagree": 0}, "on_each_pair's_order": {"agree": 5, "disagree": 0, "too_close_to_tell": 1}}, "PBE0-D3(BJ) against ωB97M-V": {"on_each_member's_sign": {"agree": 4, "disagree": 0}, "on_each_pair's_order": {"agree": 5, "disagree": 0, "too_close_to_tell": 1}, "mean_difference": 4.92, "mean_absolute_difference_as_percent_of_the_mean_size": 4.3, "mean_absolute_difference_in_changes_between_members_as_percent_of_their_mean_size": 21.6}, "r²SCAN-D4 against ωB97M-V": {"on_each_member's_sign": {"agree": 4, "disagree": 0}, "on_each_pair's_order": {"agree": 5, "disagree": 0, "too_close_to_tell": 1}, "mean_difference": 3.0, "mean_absolute_difference_as_percent_of_the_mean_size": 3.6, "mean_absolute_difference_in_changes_between_members_as_percent_of_their_mean_size": 27.3}, "LC-ωPBE-D3(BJ) against ωB97M-V": {"on_each_member's_sign": {"agree": 4, "disagree": 0}, "on_each_pair's_order": {"agree": 5, "disagree": 0, "too_close_to_tell": 1}, "mean_difference": 13.4, "mean_absolute_difference_as_percent_of_the_mean_size": 11.6, "mean_absolute_difference_in_changes_between_members_as_percent_of_their_mean_size": 16.4}, "ωB97M-V in C-PCM against ωB97M-V": {"on_each_member's_sign": {"agree": 4, "disagree": 0}, "on_each_pair's_order": {"agree": 5, "disagree": 0, "too_close_to_tell": 1}, "mean_difference": 6.2, "mean_absolute_difference_as_percent_of_the_mean_size": 5.4, "mean_absolute_difference_in_changes_between_members_as_percent_of_their_mean_size": 14.5}, "CCSD(T) against ωB97M-V": {"on_each_member's_sign": {"agree": 2, "disagree": 0}, "on_each_pair's_order": {"agree": 0, "disagree": 0, "too_close_to_tell": 1}, "mean_difference": 6.85, "mean_absolute_difference_as_percent_of_the_mean_size": 6.7, "mean_absolute_difference_in_changes_between_members_as_percent_of_their_mean_size": null}}}, {"quantity": "the path's highest free energy above the separate reactants at 25 °C, in kJ/mol", "methods_and_checks": ["Each cluster is a free molecule, whose name gives the bond that breaks after a dash, or as atoms 1 and 2 of its SMILES, and one step's rate isn't a film's etch rate. The functionals' values are def2-TZVPD single points by PySCF 2.15.1, in SMD water unless another continuum is named, on B3LYP-D4's structures, which a learned potential proposed, and with B3LYP-D4's vibrations. Any CCSD(T) is Psi4 1.11's DLPNO, with MP2's correction to the basis limit and ωB97M-V's solvation. The separate reactants are the cluster alone, and the etchant with its waters, each at 1 mol/L but for water, which is pure. Every method's barrier is along the path whose top is the lowest found by ωB97M-V, though it may start from a minimum beside that path, and every method's highest free energy is on that same path, which needn't be the lowest by the other methods. These calculations missed their check against measurements. ωB97M-V's barriers are 13 kJ/mol (17%) off on average for molecules in water, and order 49 of 53 clearly different pairs rightly, but its differences are about as far off as the measured ones are large. Against films' etch rates it's 27 kJ/mol (30%) off for Si, Ge and their compounds, and 44 (54%) too low for metals' oxides. It orders only 24 of 35 clear pairs of films rightly, and wrongly makes nitride faster than silica in dilute HF, and Ge slower than Si in H₂O₂.", "The etchant's parts start together, and the cost of bringing them together from a dilute bath is left out."], "members": [{"member": "SiH₃–SiH₃", "ωB97M-V": 103.0, "PBE0-D3(BJ)": 104.6, "r²SCAN-D4": 104.6, "LC-ωPBE-D3(BJ)": 114.7, "CCSD(T)": 109.3, "ωB97M-V in C-PCM": 107.9}, {"member": "SiH₂(SiH₃)–SiH₃", "ωB97M-V": 101.5, "PBE0-D3(BJ)": 104.9, "r²SCAN-D4": 106.5, "LC-ωPBE-D3(BJ)": 114.4, "CCSD(T)": 108.9, "ωB97M-V in C-PCM": 105.1}, {"member": "SiH(SiH₃)₂–SiH₃", "ωB97M-V": 122.9, "PBE0-D3(BJ)": 127.6, "r²SCAN-D4": 120.6, "LC-ωPBE-D3(BJ)": 134.2, "ωB97M-V in C-PCM": 131.5}, {"member": "Si(SiH₃)₃–SiH₃", "ωB97M-V": 135.7, "PBE0-D3(BJ)": 145.7, "r²SCAN-D4": 143.4, "LC-ωPBE-D3(BJ)": 153.3, "ωB97M-V in C-PCM": 143.4}], "agreement": {"margin": 4.0, "all methods": {"on_each_member's_sign": {"agree": 4, "disagree": 0}, "on_each_pair's_order": {"agree": 5, "disagree": 0, "too_close_to_tell": 1}}, "PBE0-D3(BJ) against ωB97M-V": {"on_each_member's_sign": {"agree": 4, "disagree": 0}, "on_each_pair's_order": {"agree": 5, "disagree": 0, "too_close_to_tell": 1}, "mean_difference": 4.92, "mean_absolute_difference_as_percent_of_the_mean_size": 4.3, "mean_absolute_difference_in_changes_between_members_as_percent_of_their_mean_size": 21.6}, "r²SCAN-D4 against ωB97M-V": {"on_each_member's_sign": {"agree": 4, "disagree": 0}, "on_each_pair's_order": {"agree": 5, "disagree": 0, "too_close_to_tell": 1}, "mean_difference": 3.0, "mean_absolute_difference_as_percent_of_the_mean_size": 3.6, "mean_absolute_difference_in_changes_between_members_as_percent_of_their_mean_size": 27.3}, "LC-ωPBE-D3(BJ) against ωB97M-V": {"on_each_member's_sign": {"agree": 4, "disagree": 0}, "on_each_pair's_order": {"agree": 5, "disagree": 0, "too_close_to_tell": 1}, "mean_difference": 13.4, "mean_absolute_difference_as_percent_of_the_mean_size": 11.6, "mean_absolute_difference_in_changes_between_members_as_percent_of_their_mean_size": 16.4}, "ωB97M-V in C-PCM against ωB97M-V": {"on_each_member's_sign": {"agree": 4, "disagree": 0}, "on_each_pair's_order": {"agree": 5, "disagree": 0, "too_close_to_tell": 1}, "mean_difference": 6.2, "mean_absolute_difference_as_percent_of_the_mean_size": 5.4, "mean_absolute_difference_in_changes_between_members_as_percent_of_their_mean_size": 14.5}, "CCSD(T) against ωB97M-V": {"on_each_member's_sign": {"agree": 2, "disagree": 0}, "on_each_pair's_order": {"agree": 0, "disagree": 0, "too_close_to_tell": 1}, "mean_difference": 6.85, "mean_absolute_difference_as_percent_of_the_mean_size": 6.7, "mean_absolute_difference_in_changes_between_members_as_percent_of_their_mean_size": null}}}]}